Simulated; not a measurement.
{"film": "amorphous In–Zn oxide (In:Zn = 1:1)", "defect": "one H in an oxygen vacancy", "series": "Single H atoms in oxygen vacancies in amorphous In–Zn oxide (In:Zn = 1:1), from site to site", "method": "Plane-wave PAW DFT in our DFT code, at the one k-point (¼, ¼, ¼) and at the film's own fixed lattice. r²SCAN found the structures, with the middle of a smooth cutoff at 330 eV in the searches and then at 540 eV. HSE06, DD-PBE0 and HISS are single points at those structures, at 510 eV. DD-PBE0 has 1/ε∞ = 0.248 of exact exchange, by the film's calculated ε∞, and HISS is a double range-separated hybrid. An even number of electrons was relaxed without spin, and then tested for a lower magnetic state in r²SCAN, but in the hybrids only at saddles with a narrow gap. \"HSE06, relaxed\" is no single point, but has each structure converged again in HSE06. At each charge DFT relaxed starting structures about the site, and for a full shell that stayed there a learned potential proposed more. The lowest form at the site was taken, which needn't be the lowest in the cell. Where hops were searched, it then settled, step by step, into any lower minimum that it reaches with its electrons kept, either over less than 0.2 eV or, if that minimum is no hop away, by a way no higher than its lowest hop. Values are for the settled form unless they say otherwise. Only forms with the H on metal were searched, and a hydroxyl beside trapped electrons may lie lower. Further electrons count as the defect's if a metal within 4.2 Å of the H has a good share of them, so their trap may be a new bond beside it. Some starts at −1 moved metals or an O by 1 to 3 Å to make room for one, and how fast such a form arises is unknown. The learned potential followed up only the first round of those starts, and only where that gave a new or lower form. A hop moves an O or H by over 1.5 Å to another site, or changes what an H is bonded to. It keeps any trapped electrons at every minimum and saddle on its way, and in r²SCAN has a barrier back of at least 0.15 eV. Its barrier is r²SCAN's highest saddle over the start, with no zero-point energy or correction for images. Where it has several, those within 0.1 eV of that one were tested too, and some lower ones, as where its prefactor is large. Its rate adds the waiting time over any of them that lengthens the wait by a quarter or more in some method. An untested one may still be the slowest. A rate is along that one way, and counts no time in any minimum but the start. A hop's end may fall further. A single hop may be undone, so these aren't the activation energies of diffusion. Climbing-image nudged elastic bands (NEBs) ran towards the likeliest neighbouring minima. A saddle was sought at each hump, and any that converged was relaxed down both sides, until saddles, or NEBs with no hump, joined the two ends, or a few rounds had run. The lowest hops found are given, with each sort of end in turn. Rates are from harmonic transition-state theory with quantum modes and no thermal expansion, times Skodje and Truhlar's tunnelling factor for a parabolic barrier. A prefactor is one saddle's rate divided by exp(−barrier/kT), so it includes the zero-point energy, which the barrier leaves out. Every method's rate has r²SCAN's prefactor, in which any other mode within 15 cm⁻¹ of zero counts as 15. The modes are the whole cell's, at the lower cutoff. Structures and charges are r²SCAN's. In, Ga and Zn count as bonded to O within 2.65, 2.35 and 2.5 Å, and to H within 2.45, 2.2 and 2.25. A bond to O is broken or made if it passes that by 0.15 Å on both sides. Coordinates are in Å from the O, the vacant site, the H or the middle of two H.", "film's_making": "The film is modelled by 7 cubic, periodic and stoichiometric cells of 162 atoms, with no surface and no hydrogen of their own. A learned potential cooled each from a melt, at 10 K/ps from 1,900 to 700 K, at no pressure. 5 more of this film's cells were dropped for beginning to crystallise. r²SCAN relaxed the cells to zero pressure, though a cube keeps a shear stress of about 1 GPa, and aged them: it put a vacancy (neutral, and +2) or a proton at each O, or a hydride beside each metal atom, relaxed, undid that and relaxed again, and kept any form that was over 0.04 eV lower with no O–O or metal–metal bond. A wider search can still find lower ones. A sputtered or ALD film isn't made so, and its structure may differ.", "known_errors": "At 34 sites r²SCAN's search was repeated with twice the effort and another seed. Of their 50 lowest barriers, 37 stayed within 0.05 eV. The rest moved by a median of 24%, and three several-fold, mostly as the defect began in another form. At the full cutoff and with opposite finite differences, 12 hops' r²SCAN prefactors moved by 0.08 of a decade (root mean square; 20%), but the harmonic approximation itself wasn't tested. Converged again in cells eight times as large, in r²SCAN at the lower cutoff, 61 barriers moved by 0.10 eV (root mean square; 12% of their mean), and most where the defect rearranges the film widely. Nine more had saddles whose filled level lay over r²SCAN's conduction edge or within 0.3 eV of it, and at least four of those ionised. Even with their electrons kept at the defect, the nine fell by 25% on average (17% in HSE06 at those structures), and two by over 75%. At the same structures, 31 r²SCAN barriers differed in VASP by 0.05 eV (root mean square; 6%). Against the RPA at the same structures, 36 barriers of defects with H were on average 12% lower in r²SCAN, and 7 to 8% in HSE06 and DD-PBE0, while HISS's scattered by 12%. For 24 of bare vacancies, the root mean square difference was 5% in HSE06 and DD-PBE0, 10% in r²SCAN and 14% in HISS.", "lab_check": "We found no measured barrier or rate that is known to be this defect's, so these values are unchecked. Models of films' anneals and transistors' drift that were built on like calculations have missed their tests against measurements.", "cell": {"atoms": "In36 Zn36 O90", "side_Å": 12.81, "film's_density_g/cm³": 6.32}, "site": "cell 7, site 147 (InZn2), an O that was chosen at random, apart from its cell's others", "charges": [{"charge": "+1", "start": {"vacant_O_site_in_the_perfect_film": {"its_metals_(and_how_many_O_each_has)": "Zn at 1.86 Å (4 O), Zn at 1.88 Å (4 O), In at 2.07 Å (5 O)", "Bader_charge_e": -1.27, "electron's_potential_energy_over_the_mean_at_O_eV": -0.01}, "hydrogen_is": "H on metal", "hydrogen": [{"nearest_O_Å": 2.99, "its_metals": "Zn at 1.68 Å (3 O), Zn at 1.73 Å (3 O), In at 2.42 Å (5 O)", "Bader_charge_e": -0.44}]}, "search": "36 relaxations at neighbouring places, 19 NEBs and 22 saddles", "hops": [{"hop": "from H on metal to a hydroxyl", "saddles_on_the_way": 2, "H_moves_Å": [2.67], "film's_change": {"furthest_move": "O by 0.79 Å", "move_over_0.5_Å": "2 O and 1 In", "bonds_broken": "2 In–O"}, "saddle": {"its_unstable_mode_moves_most": "H", "hydrogen": [{"nearest_O_Å": 1.507, "its_metals": "Zn at 1.87 Å (3 O), In at 2.14 Å (4 O)", "Bader_charge_e": -0.05}], "atoms_within_3.5_Å_of_the_moving_H_xyz": "H 0.00 0.00 0.00; O -0.84 1.18 -0.42; Zn 0.50 -1.80 -0.10; In 1.59 0.24 1.41; Zn -2.29 0.44 0.54; O 1.89 2.10 0.41; Zn -1.85 0.71 -2.10; Zn 0.05 2.90 0.17; Zn 0.78 -0.68 -3.00; O 1.35 -2.14 -1.93; O 1.53 1.07 -2.58; O 0.43 0.92 3.06; O -3.14 -0.49 -0.88; Zn 2.87 1.24 -1.20; O -0.74 -3.23 -0.64; O 2.18 -2.63 0.69; O 3.48 -0.22 -0.08", "imaginary_wavenumber_cm⁻¹": 1158}, "end": {"hydrogen_is": "a hydroxyl", "hydrogen": [{"nearest_O_Å": 0.997, "next_O_Å": 1.78, "between_those_O_Å": 2.76, "nearest_O's_metals": "Zn at 2.03 Å (3 O), Zn at 2.09 Å (4 O), Zn at 2.09 Å (4 O)", "Bader_charge_e": 0.61}]}, "end_over_the_start_eV": {"r²SCAN": -0.6, "HSE06": -0.78, "DD-PBE0": -0.78, "HISS": -0.73, "HSE06, relaxed": -0.79}, "barrier_eV": {"r²SCAN": 0.93, "HSE06": 0.91, "DD-PBE0": 0.91, "HISS": 1.06, "HSE06, relaxed": 0.92}, "barrier's_range_across_methods": {"eV": 0.16, "percent_of_their_mean": 16}, "zero-point_change_eV": -0.06, "rates": {"100 °C": {"prefactor_THz": 330.0, "log10_of_the_rate_per_second": {"r²SCAN": 1.9, "HSE06": 2.3, "DD-PBE0": 2.2, "HISS": 0.1, "HSE06, relaxed": 2.2}, "range_in_decades": 2.1, "H's_rate_over_D's": 3.2}, "250 °C": {"prefactor_THz": 140.0, "log10_of_the_rate_per_second": {"r²SCAN": 5.1, "HSE06": 5.4, "DD-PBE0": 5.4, "HISS": 3.9, "HSE06, relaxed": 5.3}, "range_in_decades": 1.5, "H's_rate_over_D's": 2.0}, "400 °C": {"prefactor_THz": 97.0, "log10_of_the_rate_per_second": {"r²SCAN": 7.0, "HSE06": 7.2, "DD-PBE0": 7.2, "HISS": 6.0, "HSE06, relaxed": 7.1}, "range_in_decades": 1.2, "H's_rate_over_D's": 1.7}}}, {"hop": "from H on metal to a hydroxyl", "saddles_on_the_way": 2, "H_moves_Å": [2.52], "film's_change": {"furthest_move": "O by 0.87 Å", "move_over_0.5_Å": "3 O and 1 Zn", "bonds_broken": "4 In–O and 1 Zn–O", "bonds_made": "1 In–O and 1 Zn–O"}, "saddle": {"its_unstable_mode_moves_most": "H", "hydrogen": [{"nearest_O_Å": 1.437, "next_O_Å": 2.94, "between_those_O_Å": 3.32, "nearest_O's_metals": "In at 2.10 Å (5 O), Zn at 2.11 Å (4 O), Zn at 2.19 Å (5 O), Zn at 2.27 Å (4 O)", "its_metals": "Zn at 1.86 Å (3 O), Zn at 2.17 Å (3 O), In at 2.42 Å (5 O)", "Bader_charge_e": 0.03}], "atoms_within_3.5_Å_of_the_moving_H_xyz": "H 0.00 0.00 0.00; O 0.43 0.87 1.06; Zn -1.48 0.21 -1.11; Zn 0.38 -1.54 -1.48; In 2.19 1.03 -0.08; Zn -1.55 0.99 1.76; O -2.77 0.97 0.21; O -1.58 -0.82 2.36; Zn -0.36 -2.26 1.95; O 1.43 -1.59 2.14; O -1.40 2.01 -2.03; O 2.16 -2.28 -0.85; Zn 1.31 0.07 2.99; Zn 0.69 2.94 1.74", "imaginary_wavenumber_cm⁻¹": 1350}, "end": {"hydrogen_is": "a hydroxyl", "hydrogen": [{"nearest_O_Å": 0.975, "next_O_Å": 1.99, "between_those_O_Å": 2.86, "nearest_O's_metals": "Zn at 2.05 Å (5 O), Zn at 2.12 Å (4 O), In at 2.17 Å (5 O)", "Bader_charge_e": 0.58}]}, "end_over_the_start_eV": {"r²SCAN": 0.31, "HSE06": 0.22, "DD-PBE0": 0.22, "HISS": 0.25, "HSE06, relaxed": 0.2}, "barrier_eV": {"r²SCAN": 1.31, "HSE06": 1.37, "DD-PBE0": 1.37, "HISS": 1.58, "HSE06, relaxed": 1.36}, "barrier's_range_across_methods": {"eV": 0.27, "percent_of_their_mean": 19}, "zero-point_change_eV": -0.07, "rates": {"100 °C": {"prefactor_THz": 760.0, "log10_of_the_rate_per_second": {"r²SCAN": -2.8, "HSE06": -3.6, "DD-PBE0": -3.7, "HISS": -6.4, "HSE06, relaxed": -3.5}, "range_in_decades": 3.6, "H's_rate_over_D's": 4.6}, "250 °C": {"prefactor_THz": 210.0, "log10_of_the_rate_per_second": {"r²SCAN": 1.7, "HSE06": 1.2, "DD-PBE0": 1.1, "HISS": -0.9, "HSE06, relaxed": 1.2}, "range_in_decades": 2.6, "H's_rate_over_D's": 2.2}, "400 °C": {"prefactor_THz": 140.0, "log10_of_the_rate_per_second": {"r²SCAN": 4.3, "HSE06": 3.9, "DD-PBE0": 3.8, "HISS": 2.3, "HSE06, relaxed": 4.0}, "range_in_decades": 2.0, "H's_rate_over_D's": 1.8}}}, {"hop": "from H on metal to a hydroxyl", "saddles_on_the_way": 1, "H_moves_Å": [2.51], "film's_change": {"furthest_move": "Zn by 0.48 Å", "bonds_broken": "1 In–O"}, "saddle": {"its_unstable_mode_moves_most": "H", "hydrogen": [{"nearest_O_Å": 1.552, "its_metals": "Zn at 1.81 Å (3 O), In at 2.14 Å (4 O)", "Bader_charge_e": -0.06}], "atoms_within_3.5_Å_of_the_moving_H_xyz": "H 0.00 0.00 0.00; O 0.66 -0.34 1.36; Zn -0.01 -0.69 -1.68; In 1.29 1.68 -0.31; Zn -1.01 -1.26 1.81; O 1.79 -1.44 -1.10; O 0.00 2.24 1.27; Zn -2.12 1.20 -1.18; In 2.62 -1.06 0.87; Zn 0.70 1.13 2.77; O -2.10 0.26 2.28; Zn -1.99 2.08 1.65; O 2.94 1.28 0.93; O -1.20 -2.10 -2.36; O -1.84 -2.78 0.80", "imaginary_wavenumber_cm⁻¹": 1233}, "end": {"hydrogen_is": "a hydroxyl", "hydrogen": [{"nearest_O_Å": 0.973, "next_O_Å": 2.04, "between_those_O_Å": 2.71, "nearest_O's_metals": "Zn at 2.06 Å (4 O), Zn at 2.07 Å (4 O), In at 2.22 Å (6 O)", "Bader_charge_e": 0.55}]}, "end_over_the_start_eV": {"r²SCAN": -0.17, "HSE06": -0.26, "DD-PBE0": -0.26, "HISS": -0.16, "HSE06, relaxed": -0.28}, "barrier_eV": {"r²SCAN": 1.36, "HSE06": 1.41, "DD-PBE0": 1.42, "HISS": 1.64, "HSE06, relaxed": 1.4}, "barrier's_range_across_methods": {"eV": 0.27, "percent_of_their_mean": 19}, "zero-point_change_eV": -0.06, "rates": {"100 °C": {"prefactor_THz": 250.0, "log10_of_the_rate_per_second": {"r²SCAN": -4.0, "HSE06": -4.7, "DD-PBE0": -4.8, "HISS": -7.7, "HSE06, relaxed": -4.6}, "range_in_decades": 3.7, "H's_rate_over_D's": 3.5}, "250 °C": {"prefactor_THz": 93.0, "log10_of_the_rate_per_second": {"r²SCAN": 0.8, "HSE06": 0.3, "DD-PBE0": 0.3, "HISS": -1.8, "HSE06, relaxed": 0.5}, "range_in_decades": 2.6, "H's_rate_over_D's": 2.1}, "400 °C": {"prefactor_THz": 65.0, "log10_of_the_rate_per_second": {"r²SCAN": 3.6, "HSE06": 3.2, "DD-PBE0": 3.2, "HISS": 1.6, "HSE06, relaxed": 3.3}, "range_in_decades": 2.0, "H's_rate_over_D's": 1.8}}}]}], "note_on_the_runs": "A run of rough relaxations has up to four, with the time of all and the steps of the longest.", "run_times": ["rough r²SCAN relaxations of a search, in our DFT code, 9 runs (162 atoms): 322 to 557 s each on 8 vCPUs (AMD EPYC).", "rough r²SCAN bands, with their saddles and descents, in our DFT code, 19 runs (162 atoms): 297 to 1,538 s each on 8 vCPUs (AMD EPYC).", "r²SCAN saddle search and single point, in our DFT code, 3 runs (162 atoms): 264 to 298 s each on 8 vCPUs (AMD EPYC).", "single points in HSE06, DD-PBE0, HISS, with the search for lower states, in our DFT code, 6 runs (162 atoms): 37 to 45 s each on one H200.", "HSE06 saddle search and single point, in our DFT code, 3 runs (162 atoms): 28 to 40 s each on one H200.", "r²SCAN relaxation and single point, in our DFT code, 3 runs (162 atoms): 233 to 254 s each on 8 vCPUs (AMD EPYC).", "HSE06 relaxation and single point, in our DFT code, 3 runs (162 atoms): 20 to 29 s each on one H200.", "the whole cell's rough r²SCAN force constants, by finite differences, in our DFT code, 4 runs (162 atoms): 150 to 171 s each on one H200."]}